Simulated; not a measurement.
{"material": "Imma Zn₂SnO₄(101) [spinel (111)] on P-3m1 MgO₂H₂(0001)", "family": "junctions of semiconductors and insulators", "design": {"substrate": "MgO2H2", "film": "Zn2SnO4", "fit": 1}, "method": "One abrupt interface between two stoichiometric slabs in vacuum, at 0 K, with the film strained to the substrate. Indices are on the axes of each space group's standard setting. Each crystal was relaxed beforehand in r²SCAN+rVV10 in VASP. The learned potential PET-MAD ranked its faces and endings, and with D3 chose the arrangement, and but for magnetic metals and some other magnets set the film's thinning and inner displacements and each slab's far face, which DFT holds as they are. r²SCAN+rVV10 in our DFT code (PAW, 480 eV, dipole correction) relaxed up to 6 Å on each side of the interface, and the same atoms of each slab alone, for up to three pairs of endings. The values are those of the pair with the highest work of separation less the cost of its two cuts, which is the potential's less what the bare slabs gain in DFT. Band edges are those of the unstrained bulk crystals in HSE06, plus any spin–orbit shift from r²SCAN in VASP, lined up by the atoms' potentials in each slab's middle, and followed to the interface along any field there.", "check_against_measurements": {"summary": "The valence offsets were compared with published measurements on 103 pairs, whatever face was measured, and the conduction offsets on 40, many of them derived from measured gaps. They were 0.91 and 0.93 eV off (root mean square). Half of the valence offsets were within 0.38 eV, but 19 missed by over 1 eV, and the worst by 3.9 eV. Sorted afterwards, those with a face that is said to be made neutral by a partly filled plane, or with a warning of a field, did no better than predicting no change, and those with a gap of over 6 eV were about 1.2 eV off. The work and the dipole are unchecked. About a fifth of the library was added after this comparison: most of its magnets, ordered alloys and semimetals, every crystal of over 24 atoms, and those with Pr, Nd or a noble gas.", "properties": {"valence offset": {"bar": "missed, with a mean error in a change of 0.92 eV, against a bar of 0.35 and 1.76 for predicting no change", "least_change_taken_as_resolved": "0.95 eV"}, "conduction offset": {"bar": "missed, with a mean error in a change of 0.70 eV, against a bar of 0.35 and 1.42 for predicting no change", "least_change_taken_as_resolved": "0.95 eV"}}}, "known_limit": "Our DFT code often warns that a k-mesh, which is shifted off Γ, lacks the crystal's symmetry. For 107 bulk crystals with that warning, the HSE06 gaps were within 0.1 eV of VASP's. Its effect on the slabs is untested.", "warnings": ["Zn₂SnO₄ is a small ordered cell, which stands for a crystal whose mixed atoms are usually disordered. Its gap and band edges may differ from a random one's by a few tenths of an eV.", "Nothing tests how far the two crystals would react in time, or whether this interface could be grown. Other faces, endings or oxygen contents can give very different values."], "caution": "Some of these results are doubtful; see the notes after them.", "substrate": {"formula": "MgO2H2", "space_group": "P-3m1", "lattice_lengths_A": [3.12, 3.12, 4.574], "face": "(0001)", "cells_in_the_ending": 1, "outer_planes_before_relaxing": "H, O at 1.0 Å, Mg at 2.0 Å", "on_the_relaxed_bare_face": "each element's outermost atom lies at a depth of 0.0 Å for H, 1.0 Å for O and 2.0 Å for Mg", "hse06_gap_eV": 6.54, "r2scan_rvv10_gap_without_spin_orbit_coupling_eV": 5.34, "spin_orbit_coupling_included": false, "bare_ionisation_energy_eV": 5.52, "bare_electron_affinity_eV": -1.03}, "film": {"formula": "Zn2SnO4", "space_group": "Imma", "lattice_lengths_A": [5.984, 6.236, 8.66], "face": "(101)", "cells_in_the_ending": 2, "outer_planes_before_relaxing": "Zn, Zn₂ at 0.7 Å, O₈ at 1.3 Å, Zn₂Sn₄ at 2.5 Å", "on_the_relaxed_bare_face": "each element's outermost atom lies at a depth of 0.0 Å for Zn, 0.2 Å for O and 1.4 Å for Sn", "note": "The lattice lengths are the unstrained crystal's, and the bare levels the strained film's.", "hse06_gap_eV": 2.82, "r2scan_rvv10_gap_without_spin_orbit_coupling_eV": 1.53, "spin_orbit_coupling_included": true, "bare_ionisation_energy_eV": 7.61, "bare_electron_affinity_eV": 4.8}, "fit": "2 cells of Zn₂SnO₄(101) on 8 of MgO₂H₂(0001), with [1-1-1] along [11-20], in 67.4 Å² and 300 atoms; the film is strained by +2.7% and +0.1% in the plane and −1.0% along its normal", "values": {"valence_offset_eV": 1.27, "conduction_offset_eV": -2.46, "work_of_separation_J_per_m2": 1.0, "shortest_distance_across_A": 1.76, "interface_dipole_eV": 3.37, "alignment": "straddling (type I), with the lower conduction edge in Zn₂SnO₄ and the higher valence edge in Zn₂SnO₄"}, "standard_errors": {}, "definitions": {"valence_offset_eV": "The film's valence edge less the substrate's.", "conduction_offset_eV": "The film's conduction edge less the substrate's.", "work_of_separation_J_per_m2": "The energy to part the interface into two relaxed slabs, with the film still strained.", "shortest_distance_across_A": "The shortest distance between an atom of the substrate and one of the film.", "interface_dipole_eV": "How far joining raises the film's levels against the substrate's, from where a common vacuum level puts them."}, "search": ["the learned potential PET-MAD, with D3's dispersion, relaxed 32 placings, and has a work of separation of 1.04 J/m² for this one", "MgO₂H₂ ends, before relaxing and in one cell of its face, in H, O at 1.0 Å, Mg at 2.0 Å", "Zn₂SnO₄(101) is made neutral by a partly filled outer plane, and ends, before relaxing and in 2 cells of its face, in Zn, Zn₂ at 0.7 Å, O₈ at 1.3 Å, Zn₂Sn₄ at 2.5 Å", "Zn₂SnO₄'s indices are on its ordered cell's axes, and its (101) is the (111) face of its parent spinel"], "other_endings": [], "bonding": "shortest distance across 1.76 Å (O–H, the film's atom first); contacts within 1.17 times their covalent radii and 0.7 Å of both atoms' shortest: Zn–O 4.4 per nm² at 2.06–2.19 Å", "structure": {"cell_A": [[6.239, 0.0, 0.0], [0.0, 10.807, 0.0], [0.0, 0.0, 56.0]], "symbols": "H O Mg O H H O Mg O H H O Mg O H H O Mg O H H O Mg O H H O Mg O H H O Mg O H H O Mg O H H O Mg O H H O Mg O H H O Mg O H H O Mg O H H O Mg O H H O Mg O H H O Mg O H H O Mg O H H O Mg O H H O Mg O H H O Mg O H H O Mg O H H O Mg O H H O Mg O H H O Mg O H H O Mg O H H O Mg O H H O Mg O H H O Mg O H H O Mg O H H O Mg O H H O Mg O H H O Mg O H H O Mg O H Zn Zn Zn O O O O O O O O Zn Sn Sn Zn Sn Sn O O O O O O O O Zn Zn Zn Zn Zn Zn O O O O O O O O Zn Sn Sn Zn Sn Sn O O O O O O O O Zn Zn Zn Zn Zn Zn O O O O O O O O Zn Sn Sn Zn Sn Sn O O O O O O O O Zn Zn Zn Zn Zn Zn O O O O O O O O Zn Sn Sn Zn Sn Sn O O O O O O O O Zn Zn Zn Zn Zn Zn O O O O O O O O Zn Sn Sn Zn Sn Sn O O O O O O O O Zn Zn Zn", "substrate_atoms": 160, "positions_from_the_learned_potential_A": [[1.57, 0.89, 6.88], [1.56, 0.9, 7.83], [0.0, 10.8, 8.86], [0.01, 1.8, 9.9], [0.0, 1.8, 10.86], [1.56, 0.9, 11.48], [1.56, 0.9, 12.45], [0.0, 0.0, 13.48], [0.0, 1.8, 14.52], [0.0, 1.8, 15.49], [1.56, 0.9, 16.06], [1.56, 0.9, 17.02], [0.0, 0.0, 18.06], [0.0, 1.8, 19.1], [0.01, 1.8, 20.06], [1.52, 0.83, 20.65], [1.57, 0.89, 21.6], [0.01, 10.77, 22.77], [6.24, 1.81, 23.71], [0.34, 2.0, 24.6], [4.69, 0.89, 6.88], [4.68, 0.9, 7.83], [3.12, 10.8, 8.86], [3.13, 1.8, 9.9], [3.12, 1.8, 10.86], [4.68, 0.9, 11.48], [4.68, 0.9, 12.45], [3.12, 0.0, 13.48], [3.12, 1.8, 14.52], [3.12, 1.8, 15.49], [4.68, 0.9, 16.06], [4.68, 0.9, 17.02], [3.12, 0.0, 18.06], [3.12, 1.8, 19.1], [3.09, 1.76, 20.05], [4.7, 0.92, 20.7], [4.69, 0.91, 21.66], [3.13, 10.74, 22.64], [3.05, 1.86, 23.76], [3.02, 1.32, 24.56], [3.13, 3.59, 6.88], [3.12, 3.6, 7.83], [1.56, 2.7, 8.86], [1.57, 4.5, 9.9], [1.56, 4.5, 10.86], [3.12, 3.6, 11.48], [3.12, 3.6, 12.45], [1.56, 2.7, 13.48], [1.56, 4.5, 14.52], [1.56, 4.5, 15.49], [3.12, 3.6, 16.06], [3.12, 3.6, 17.02], [1.56, 2.7, 18.06], [1.56, 4.5, 19.1], [1.55, 4.53, 20.06], [3.15, 3.59, 20.77], [3.12, 3.61, 21.73], [1.5, 2.66, 22.6], [1.55, 4.45, 23.73], [1.23, 4.71, 24.61], [1.57, 6.29, 6.88], [1.56, 6.3, 7.83], [0.0, 5.4, 8.86], [0.01, 7.2, 9.9], [0.0, 7.2, 10.86], [1.56, 6.3, 11.48], [1.56, 6.3, 12.45], [0.0, 5.4, 13.48], [0.0, 7.2, 14.52], [0.0, 7.2, 15.49], [1.56, 6.3, 16.06], [1.56, 6.3, 17.02], [0.0, 5.4, 18.06], [0.0, 7.2, 19.1], [0.01, 7.25, 20.06], [1.6, 6.35, 20.69], [1.58, 6.3, 21.65], [0.01, 5.44, 22.64], [6.23, 7.16, 23.69], [0.06, 7.32, 24.65], [0.01, 3.59, 6.88], [0.0, 3.6, 7.83], [4.68, 2.7, 8.86], [4.69, 4.5, 9.9], [4.68, 4.5, 10.86], [6.24, 3.6, 11.48], [6.24, 3.6, 12.45], [4.68, 2.7, 13.48], [4.68, 4.5, 14.52], [4.68, 4.5, 15.49], [6.24, 3.6, 16.06], [6.24, 3.6, 17.02], [4.68, 2.7, 18.06], [4.68, 4.5, 19.1], [4.65, 4.54, 20.05], [6.15, 3.65, 20.68], [6.21, 3.63, 21.64], [4.71, 2.67, 22.72], [4.57, 4.44, 23.89], [5.0, 4.72, 24.74], [4.69, 6.29, 6.88], [4.68, 6.3, 7.83], [3.12, 5.4, 8.86], [3.13, 7.2, 9.9], [3.12, 7.2, 10.86], [4.68, 6.3, 11.48], [4.68, 6.3, 12.45], [3.12, 5.4, 13.48], [3.12, 7.2, 14.52], [3.12, 7.2, 15.49], [4.68, 6.3, 16.06], [4.68, 6.3, 17.02], [3.12, 5.4, 18.06], [3.12, 7.2, 19.1], [3.13, 7.22, 20.06], [4.68, 6.3, 20.68], [4.68, 6.28, 21.63], [3.12, 5.46, 22.71], [3.12, 7.19, 23.73], [3.49, 7.42, 24.61], [3.13, 9.0, 6.88], [3.12, 9.0, 7.83], [1.56, 8.1, 8.86], [1.57, 9.9, 9.9], [1.56, 9.9, 10.86], [3.12, 9.01, 11.48], [3.12, 9.01, 12.45], [1.56, 8.11, 13.48], [1.56, 9.91, 14.52], [1.56, 9.91, 15.49], [3.12, 9.01, 16.06], [3.12, 9.01, 17.02], [1.56, 8.11, 18.06], [1.56, 9.91, 19.1], [1.58, 9.86, 20.06], [3.13, 8.98, 20.64], [3.13, 8.98, 21.6], [1.56, 8.12, 22.76], [1.6, 9.93, 23.7], [1.73, 9.98, 24.66], [0.01, 9.0, 6.88], [0.0, 9.0, 7.83], [4.68, 8.1, 8.86], [4.69, 9.9, 9.9], [4.68, 9.9, 10.86], [6.24, 9.01, 11.48], [6.24, 9.01, 12.45], [4.68, 8.11, 13.48], [4.68, 9.91, 14.52], [4.68, 9.91, 15.49], [6.24, 9.01, 16.06], [6.24, 9.01, 17.02], [4.68, 8.11, 18.06], [4.68, 9.91, 19.1], [4.68, 9.9, 20.06], [0.03, 9.05, 20.68], [0.02, 9.0, 21.63], [4.7, 8.12, 22.7], [4.66, 9.91, 23.69], [4.81, 9.89, 24.65], [1.63, 6.36, 49.12], [4.89, 8.3, 48.27], [1.85, 2.8, 48.28], [4.92, 10.13, 48.06], [0.33, 7.35, 48.22], [1.91, 4.74, 48.24], [3.48, 1.96, 48.11], [3.21, 7.26, 48.25], [0.2, 1.93, 48.14], [1.73, 10.0, 48.05], [4.95, 4.68, 47.99], [0.21, 5.51, 46.84], [3.42, 5.52, 46.97], [1.79, 8.31, 46.96], [3.33, 0.19, 47.21], [0.22, 0.16, 47.06], [4.94, 2.84, 47.07], [1.85, 6.47, 45.93], [5.02, 1.12, 45.86], [0.32, 9.19, 45.81], [3.44, 3.81, 45.82], [4.88, 6.39, 45.83], [3.25, 9.15, 45.83], [1.78, 0.91, 45.87], [0.14, 3.77, 45.82], [4.88, 8.28, 45.22], [1.75, 2.76, 45.25], [4.96, 4.63, 44.55], [1.89, 10.13, 44.59], [2.0, 6.55, 43.84], [5.12, 1.15, 43.84], [1.95, 8.45, 43.25], [3.62, 5.57, 43.25], [5.07, 3.05, 43.25], [0.5, 0.17, 43.25], [0.28, 5.56, 43.27], [3.4, 0.16, 43.27], [4.98, 8.28, 43.26], [1.86, 2.87, 43.26], [3.49, 3.81, 42.12], [0.37, 3.81, 42.12], [5.05, 6.52, 42.12], [0.37, 9.22, 42.12], [3.49, 9.22, 42.12], [1.93, 1.11, 42.12], [5.12, 4.75, 40.98], [2.0, 10.16, 40.98], [3.57, 7.47, 40.97], [0.45, 2.06, 40.97], [1.9, 4.58, 40.99], [0.23, 7.46, 40.99], [5.02, 9.98, 40.99], [3.35, 2.05, 40.99], [1.86, 6.48, 40.4], [4.98, 1.07, 40.4], [1.97, 2.94, 39.68], [5.09, 8.34, 39.68], [5.21, 4.81, 38.97], [2.09, 10.21, 38.97], [5.17, 6.7, 38.38], [0.59, 3.82, 38.38], [2.05, 1.3, 38.38], [3.71, 9.23, 38.38], [3.49, 3.82, 38.4], [0.37, 9.22, 38.4], [1.95, 6.53, 38.39], [5.07, 1.13, 38.39], [0.46, 2.07, 37.24], [3.58, 2.07, 37.25], [2.02, 4.77, 37.25], [3.58, 7.47, 37.24], [0.46, 7.47, 37.25], [5.14, 10.17, 37.25], [2.09, 3.01, 36.11], [5.21, 8.41, 36.11], [0.55, 5.72, 36.1], [3.67, 0.32, 36.1], [5.11, 2.83, 36.11], [3.45, 5.71, 36.11], [1.99, 8.24, 36.11], [0.33, 0.31, 36.11], [5.07, 4.73, 35.52], [1.95, 10.13, 35.52], [5.19, 1.19, 34.81], [2.07, 6.59, 34.81], [2.18, 3.06, 34.1], [5.3, 8.46, 34.1], [2.14, 4.96, 33.51], [3.81, 2.08, 33.51], [5.26, 10.36, 33.51], [0.69, 7.48, 33.51], [0.47, 2.07, 33.53], [3.59, 7.47, 33.53], [5.17, 4.78, 33.52], [2.05, 10.19, 33.52], [3.68, 0.32, 32.37], [0.56, 0.32, 32.38], [5.24, 3.02, 32.38], [0.56, 5.72, 32.37], [3.68, 5.72, 32.38], [2.12, 8.43, 32.38], [5.3, 1.26, 31.23], [2.19, 6.66, 31.23], [3.76, 3.97, 31.22], [0.64, 9.38, 31.22], [2.09, 1.09, 31.24], [0.42, 3.96, 31.24], [5.21, 6.49, 31.24], [3.54, 9.37, 31.24], [2.06, 2.98, 30.69], [5.17, 8.4, 30.62], [2.15, 10.23, 29.91], [5.36, 4.9, 29.95], [5.4, 1.28, 29.28], [2.29, 6.76, 29.26], [5.41, 3.19, 28.68], [0.77, 0.35, 28.63], [2.25, 8.62, 28.6], [3.92, 5.78, 28.66], [3.71, 0.35, 28.65], [0.61, 5.74, 28.63], [2.15, 3.05, 28.65], [5.27, 8.44, 28.61], [0.67, 9.38, 27.35], [3.79, 9.39, 27.45], [2.21, 1.27, 27.51], [3.79, 3.98, 27.74], [0.66, 3.98, 27.49], [5.35, 6.69, 27.45], [2.29, 10.36, 26.4], [5.41, 4.9, 26.42], [0.74, 2.24, 26.36], [3.84, 7.61, 26.36], [5.3, 10.19, 26.36], [3.69, 2.28, 26.43], [2.24, 4.74, 26.38], [0.56, 7.59, 26.35], [5.31, 1.25, 26.36], [2.18, 6.66, 26.32], [3.1, 3.55, 25.03]], "relaxed_positions_A": [[1.57, 0.89, 6.88], [1.56, 0.9, 7.83], [0.0, 10.8, 8.86], [0.01, 1.8, 9.9], [0.0, 1.8, 10.86], [1.56, 0.9, 11.48], [1.56, 0.9, 12.45], [0.0, 0.0, 13.48], [0.0, 1.8, 14.52], [0.0, 1.8, 15.49], [1.56, 0.9, 16.06], [1.56, 0.9, 17.02], [0.0, 0.0, 18.06], [0.0, 1.8, 19.1], [0.02, 1.8, 20.06], [1.51, 0.82, 20.63], [1.55, 0.88, 21.59], [0.0, 10.77, 22.74], [6.22, 1.8, 23.73], [0.37, 2.01, 24.59], [4.69, 0.89, 6.88], [4.68, 0.9, 7.83], [3.12, 10.8, 8.86], [3.13, 1.8, 9.9], [3.12, 1.8, 10.86], [4.68, 0.9, 11.48], [4.68, 0.9, 12.45], [3.12, 0.0, 13.48], [3.12, 1.8, 14.52], [3.12, 1.8, 15.49], [4.68, 0.9, 16.06], [4.68, 0.9, 17.02], [3.12, 0.0, 18.06], [3.12, 1.8, 19.1], [3.08, 1.76, 20.06], [4.7, 0.93, 20.7], [4.68, 0.91, 21.66], [3.12, 10.74, 22.62], [3.03, 1.85, 23.77], [2.98, 1.29, 24.56], [3.13, 3.59, 6.88], [3.12, 3.6, 7.83], [1.56, 2.7, 8.86], [1.57, 4.5, 9.9], [1.56, 4.5, 10.86], [3.12, 3.6, 11.48], [3.12, 3.6, 12.45], [1.56, 2.7, 13.48], [1.56, 4.5, 14.52], [1.56, 4.5, 15.49], [3.12, 3.6, 16.06], [3.12, 3.6, 17.02], [1.56, 2.7, 18.06], [1.56, 4.5, 19.1], [1.55, 4.52, 20.06], [3.14, 3.59, 20.78], [3.11, 3.6, 21.74], [1.48, 2.65, 22.58], [1.53, 4.43, 23.74], [1.17, 4.69, 24.61], [1.57, 6.29, 6.88], [1.56, 6.3, 7.83], [0.0, 5.4, 8.86], [0.01, 7.2, 9.9], [0.0, 7.2, 10.86], [1.56, 6.3, 11.48], [1.56, 6.3, 12.45], [0.0, 5.4, 13.48], [0.0, 7.2, 14.52], [0.0, 7.2, 15.49], [1.56, 6.3, 16.06], [1.56, 6.3, 17.02], [0.0, 5.4, 18.06], [0.0, 7.2, 19.1], [0.01, 7.24, 20.06], [1.61, 6.34, 20.69], [1.58, 6.3, 21.65], [-0.0, 5.44, 22.62], [6.21, 7.15, 23.69], [0.05, 7.32, 24.65], [0.01, 3.59, 6.88], [0.0, 3.6, 7.83], [4.68, 2.7, 8.86], [4.69, 4.5, 9.9], [4.68, 4.5, 10.86], [6.24, 3.6, 11.48], [6.24, 3.6, 12.45], [4.68, 2.7, 13.48], [4.68, 4.5, 14.52], [4.68, 4.5, 15.49], [6.24, 3.6, 16.06], [6.24, 3.6, 17.02], [4.68, 2.7, 18.06], [4.68, 4.5, 19.1], [4.64, 4.54, 20.05], [6.13, 3.63, 20.67], [6.19, 3.62, 21.63], [4.7, 2.66, 22.71], [4.55, 4.43, 23.9], [4.99, 4.72, 24.74], [4.69, 6.29, 6.88], [4.68, 6.3, 7.83], [3.12, 5.4, 8.86], [3.13, 7.2, 9.9], [3.12, 7.2, 10.86], [4.68, 6.3, 11.48], [4.68, 6.3, 12.45], [3.12, 5.4, 13.48], [3.12, 7.2, 14.52], [3.12, 7.2, 15.49], [4.68, 6.3, 16.06], [4.68, 6.3, 17.02], [3.12, 5.4, 18.06], [3.12, 7.2, 19.1], [3.13, 7.22, 20.06], [4.67, 6.3, 20.67], [4.67, 6.27, 21.63], [3.11, 5.46, 22.71], [3.1, 7.18, 23.77], [3.53, 7.44, 24.6], [3.13, 9.0, 6.88], [3.12, 9.0, 7.83], [1.56, 8.1, 8.86], [1.57, 9.9, 9.9], [1.56, 9.9, 10.86], [3.12, 9.01, 11.48], [3.12, 9.01, 12.45], [1.56, 8.11, 13.48], [1.56, 9.91, 14.52], [1.56, 9.91, 15.49], [3.12, 9.01, 16.06], [3.12, 9.01, 17.02], [1.56, 8.11, 18.06], [1.56, 9.91, 19.1], [1.58, 9.86, 20.06], [3.13, 8.96, 20.64], [3.12, 8.96, 21.6], [1.55, 8.12, 22.75], [1.59, 9.93, 23.69], [1.72, 9.97, 24.66], [0.01, 9.0, 6.88], [0.0, 9.0, 7.83], [4.68, 8.1, 8.86], [4.69, 9.9, 9.9], [4.68, 9.9, 10.86], [6.24, 9.01, 11.48], [6.24, 9.01, 12.45], [4.68, 8.11, 13.48], [4.68, 9.91, 14.52], [4.68, 9.91, 15.49], [6.24, 9.01, 16.06], [6.24, 9.01, 17.02], [4.68, 8.11, 18.06], [4.68, 9.91, 19.1], [4.68, 9.9, 20.06], [0.03, 9.04, 20.66], [0.01, 8.99, 21.62], [4.69, 8.11, 22.67], [4.65, 9.9, 23.68], [4.8, 9.88, 24.64], [1.65, 6.37, 49.13], [4.91, 8.32, 48.28], [1.86, 2.81, 48.29], [4.93, 10.14, 48.07], [0.35, 7.36, 48.23], [1.92, 4.76, 48.25], [3.49, 1.98, 48.12], [3.23, 7.28, 48.26], [0.21, 1.94, 48.15], [1.75, 10.01, 48.06], [4.96, 4.69, 48.0], [0.22, 5.53, 46.85], [3.43, 5.54, 46.98], [1.8, 8.33, 46.97], [3.35, 0.2, 47.22], [0.23, 0.18, 47.07], [4.96, 2.85, 47.08], [1.86, 6.49, 45.94], [5.04, 1.13, 45.87], [0.33, 9.2, 45.82], [3.45, 3.82, 45.83], [4.89, 6.41, 45.84], [3.26, 9.16, 45.84], [1.79, 0.92, 45.88], [0.15, 3.79, 45.83], [4.89, 8.3, 45.23], [1.77, 2.78, 45.26], [4.97, 4.64, 44.56], [1.9, 10.15, 44.6], [2.01, 6.57, 43.85], [5.13, 1.17, 43.85], [1.97, 8.46, 43.26], [3.63, 5.59, 43.26], [5.09, 3.06, 43.26], [0.51, 0.18, 43.26], [0.29, 5.58, 43.28], [3.41, 0.18, 43.28], [4.99, 8.29, 43.27], [1.87, 2.89, 43.27], [3.5, 3.83, 42.13], [0.38, 3.83, 42.13], [5.06, 6.53, 42.13], [0.38, 9.23, 42.13], [3.5, 9.23, 42.13], [1.94, 1.13, 42.13], [5.13, 4.77, 40.99], [2.01, 10.17, 40.99], [3.59, 7.48, 40.98], [0.47, 2.08, 40.98], [1.91, 4.59, 41.0], [0.25, 7.47, 41.0], [5.03, 10.0, 41.0], [3.37, 2.07, 41.0], [1.87, 6.49, 40.41], [4.99, 1.09, 40.41], [1.99, 2.95, 39.69], [5.11, 8.36, 39.69], [5.22, 4.82, 38.98], [2.1, 10.23, 38.98], [5.18, 6.72, 38.39], [0.61, 3.84, 38.39], [2.06, 1.31, 38.39], [3.73, 9.24, 38.39], [3.51, 3.83, 38.41], [0.39, 9.24, 38.41], [1.97, 6.54, 38.4], [5.09, 1.14, 38.4], [0.48, 2.08, 37.25], [3.6, 2.08, 37.26], [2.04, 4.78, 37.26], [3.6, 7.49, 37.25], [0.48, 7.49, 37.26], [5.16, 10.19, 37.26], [2.11, 3.02, 36.12], [5.23, 8.43, 36.12], [0.56, 5.73, 36.11], [3.68, 0.33, 36.11], [5.13, 2.85, 36.12], [3.46, 5.73, 36.12], [2.01, 8.25, 36.12], [0.34, 0.32, 36.12], [5.09, 4.74, 35.53], [1.97, 10.15, 35.53], [5.2, 1.21, 34.82], [2.08, 6.61, 34.82], [2.2, 3.08, 34.11], [5.32, 8.48, 34.11], [2.16, 4.97, 33.52], [3.82, 2.09, 33.52], [5.28, 10.38, 33.52], [0.7, 7.5, 33.52], [0.48, 2.09, 33.54], [3.6, 7.49, 33.54], [5.18, 4.8, 33.53], [2.06, 10.2, 33.53], [3.69, 0.34, 32.38], [0.57, 0.34, 32.39], [5.25, 3.04, 32.39], [0.57, 5.74, 32.38], [3.69, 5.74, 32.39], [2.13, 8.44, 32.39], [5.32, 1.28, 31.25], [2.2, 6.68, 31.25], [3.78, 3.99, 31.23], [0.66, 9.39, 31.23], [2.1, 1.1, 31.25], [0.44, 3.98, 31.25], [5.22, 6.5, 31.25], [3.56, 9.38, 31.25], [2.08, 3.0, 30.68], [5.19, 8.41, 30.62], [2.17, 10.25, 29.92], [5.36, 4.91, 29.96], [5.41, 1.3, 29.28], [2.31, 6.77, 29.26], [5.42, 3.21, 28.69], [0.79, 0.37, 28.65], [2.27, 8.64, 28.62], [3.95, 5.79, 28.67], [3.72, 0.37, 28.66], [0.63, 5.75, 28.65], [2.17, 3.06, 28.66], [5.29, 8.45, 28.62], [0.69, 9.4, 27.36], [3.81, 9.4, 27.46], [2.23, 1.29, 27.52], [3.81, 4.0, 27.73], [0.68, 3.99, 27.51], [5.37, 6.71, 27.46], [2.31, 10.38, 26.42], [5.43, 4.91, 26.43], [0.77, 2.25, 26.37], [3.86, 7.62, 26.38], [5.32, 10.21, 26.39], [3.71, 2.29, 26.44], [2.26, 4.76, 26.39], [0.58, 7.61, 26.37], [5.33, 1.27, 26.32], [2.2, 6.68, 26.24], [3.07, 3.54, 25.02]], "largest_force_eV_per_A": 0.045}, "notes_on_the_results": {"warnings": ["Zn₂SnO₄'s bare levels, and so the dipole, are those of its partly filled plane, and may be far from a real surface's. So may the line-up, where the crystals hardly bond.", "Alone, the slab of Zn₂SnO₄ has rearranged, moving an atom of Zn by 2.0 Å. Its bare levels are that slab's, and the work is measured against it."]}, "run_times": ["structure search with the learned potential PET-MAD and D3 (300 atoms): 944 s on 16 vCPUs (AMD EPYC).", "r²SCAN+rVV10 potentials and edges of a bulk crystal in our DFT code, 2 runs (5 to 14 atoms): 3 to 10 s each on 16 vCPUs (AMD EPYC).", "HSE06 band edges of a bulk crystal in our DFT code, 2 runs (5 to 14 atoms): 7 to 15 s each on 16 vCPUs (AMD EPYC).", "r²SCAN+rVV10 relaxation of a slab in our DFT code, 3 runs (140 to 300 atoms): 138 to 1,149 s each on 16 vCPUs (Intel Xeon).", "r²SCAN+rVV10 single point of a slab in our DFT code, 3 runs (140 to 300 atoms): 36 to 399 s each on 16 vCPUs (Intel Xeon)."]}